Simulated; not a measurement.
{"material": "amorphous Si₅₃Sr₃₉Ti₈ oxide", "family": "silicate, aluminate and oxynitride glasses", "design": {"Al": 0, "Mg": 0, "Sr": 39, "La": 0, "Y": 0, "Sc": 0, "Ta": 0, "Ti": 8, "nitrogen": 0}, "nominal_atomic_percent": {"Si": 20.31, "Sr": 14.94, "Ti": 3.06, "O": 61.69}, "method": "One small cell of this glass, which a learned potential quenched from the melt. r²SCAN in the DFT code relaxed the atoms without spin, in a cell whose volume the potential had set, and HSE06 was run on the result. A gap lies between a cell's highest filled and lowest empty levels at Γ, so tail and defect states count. The formation energy is from the elements' crystals and O₂ and N₂ molecules, with no correction. The quench is many orders of magnitude faster than any real melt's, and the glass has no hydrogen or pores, so a deposited film may be denser or lighter. This composition may crystallise or unmix when it is really melted.", "check_against_measurements": "None of these values has been checked against measurements.", "atoms_in_the_cell": {"O": 48, "Si": 16, "Sr": 12, "Ti": 2}, "shows_crystalline_order": false, "formation_energy_ev_per_atom": -3.125, "r2scan_gap_ev": 3.115, "hse06_gap_ev": 4.478, "relaxation": {"converged": true, "steps": 11, "energy_change_ev": -0.163, "largest_force_left_ev_per_angstrom": 0.038}, "structure_from_the_learned_potential": {"cubic_cell_side_angstrom": 10.565, "positions_angstrom": {"O": [[8.347, 3.363, 4.078], [2.511, 0.775, 9.291], [3.565, 7.047, 9.309], [6.127, 1.607, 9.213], [2.493, 5.139, 0.136], [1.42, 0.218, 7.103], [7.345, 5.893, 4.724], [10.536, 1.553, 0.066], [0.816, 5.096, 2.148], [5.635, 4.403, 1.003], [9.55, 1.16, 4.748], [8.098, 3.859, 10.549], [1.591, 5.351, 8.264], [3.739, 10.394, 2.244], [3.427, 4.502, 2.485], [9.389, 0.705, 8.277], [4.058, 7.862, 4.193], [4.629, 2.256, 2.07], [7.159, 6.392, 0.043], [2.656, 7.005, 2.188], [4.019, 9.384, 8.611], [8.394, 8.737, 10.054], [9.848, 7.768, 8.116], [7.815, 5.158, 2.244], [6.826, 0.66, 6.75], [0.442, 9.55, 9.705], [6.213, 7.875, 8.73], [6.48, 3.213, 7.042], [5.794, 4.116, 3.665], [2.391, 5.884, 4.718], [10.286, 2.295, 2.532], [8.931, 7.918, 5.387], [4.343, 1.664, 7.364], [10.479, 7.151, 0.143], [4.091, 4.547, 8.643], [0.573, 2.885, 8.47], [3.905, 9.766, 5.979], [7.865, 1.157, 2.505], [7.722, 8.044, 3.064], [5.961, 8.827, 0.612], [4.49, 7.348, 6.842], [2.318, 3.453, 6.423], [1.306, 8.177, 4.188], [2.734, 1.726, 3.968], [10.467, 4.426, 6.392], [0.563, 10.323, 2.092], [6.312, 8.402, 5.289], [2.137, 1.837, 1.441]], "Si": [[0.574, 1.255, 1.525], [2.572, 7.226, 3.876], [2.976, 5.521, 9.171], [7.195, 4.932, 0.729], [7.61, 7.549, 4.574], [9.998, 8.245, 9.627], [4.891, 3.836, 2.334], [6.921, 7.968, 10.261], [1.132, 3.933, 7.36], [2.307, 5.457, 1.738], [6.009, 1.748, 7.589], [4.678, 8.424, 5.586], [3.295, 1.329, 2.536], [8.935, 1.875, 3.451], [7.379, 4.629, 3.702], [4.616, 7.919, 8.385]], "Sr": [[4.532, 4.34, 6.249], [4.055, 2.528, 9.954], [8.072, 1.335, 10.495], [2.728, 9.244, 0.324], [1.267, 3.722, 4.199], [10.086, 7.971, 2.4], [6.112, 9.87, 2.725], [10.423, 4.57, 10.457], [0.345, 6.84, 6.256], [1.207, 10.54, 4.694], [8.097, 9.329, 7.254], [8.788, 2.525, 6.654]], "Ti": [[3.199, 0.223, 7.596], [0.524, 0.778, 8.823]]}}, "structure_relaxed_by_dft": {"cubic_cell_side_angstrom": 10.565, "positions_angstrom": {"O": [[8.383, 3.375, 4.098], [2.559, 0.721, 9.335], [3.564, 7.011, 9.293], [6.199, 1.628, 9.128], [2.511, 5.154, 0.136], [1.415, 0.245, 7.15], [7.347, 5.883, 4.681], [10.51, 1.527, 0.06], [0.872, 4.978, 2.134], [5.697, 4.382, 0.952], [9.666, 1.232, 4.755], [8.132, 3.939, 10.452], [1.593, 5.317, 8.276], [3.724, 10.438, 2.257], [3.511, 4.569, 2.469], [9.376, 0.69, 8.28], [4.024, 7.795, 4.214], [4.636, 2.278, 2.001], [7.168, 6.464, 0.128], [2.581, 6.999, 2.214], [4.029, 9.348, 8.626], [8.385, 8.772, 10.079], [9.837, 7.741, 8.162], [7.861, 5.105, 2.216], [6.815, 0.616, 6.699], [0.432, 9.553, 9.712], [6.206, 7.872, 8.784], [6.411, 3.176, 6.91], [5.84, 4.068, 3.609], [2.327, 5.843, 4.739], [10.272, 2.32, 2.494], [8.884, 7.908, 5.39], [4.32, 1.623, 7.38], [10.452, 7.188, 0.213], [4.086, 4.51, 8.625], [0.573, 2.856, 8.478], [3.865, 9.736, 5.972], [7.878, 1.139, 2.562], [7.684, 8.054, 3.049], [5.961, 8.904, 0.645], [4.509, 7.331, 6.852], [2.288, 3.399, 6.433], [1.291, 8.175, 4.218], [2.763, 1.812, 3.935], [10.457, 4.418, 6.432], [0.61, 10.374, 2.123], [6.277, 8.394, 5.257], [2.137, 1.876, 1.403]], "Si": [[0.583, 1.293, 1.515], [2.526, 7.188, 3.902], [2.985, 5.486, 9.163], [7.238, 4.963, 0.7], [7.578, 7.543, 4.552], [9.987, 8.251, 9.66], [4.933, 3.849, 2.279], [6.912, 8.026, 10.31], [1.122, 3.902, 7.37], [2.325, 5.445, 1.739], [5.997, 1.723, 7.508], [4.649, 8.396, 5.586], [3.293, 1.387, 2.501], [8.973, 1.885, 3.462], [7.404, 4.609, 3.678], [4.621, 7.888, 8.394]], "Sr": [[4.451, 4.313, 6.197], [4.108, 2.491, 9.907], [8.052, 1.363, 10.523], [2.727, 9.26, 0.342], [1.177, 3.698, 4.242], [10.055, 8.15, 2.424], [6.1, 9.912, 2.791], [10.458, 4.587, 10.445], [0.304, 6.829, 6.278], [1.353, 10.551, 4.715], [8.061, 9.301, 7.279], [8.752, 2.536, 6.665]], "Ti": [[3.194, 0.204, 7.663], [0.487, 0.768, 8.83]]}}, "run_times": ["a learned potential's quench at 7 K/ps in LAMMPS, 4 melts to a run, 4 runs (399 to 400 atoms): 2,406 to 3,253 s each on 4 vCPUs (AMD EPYC, Intel Xeon).", "a learned potential's quench of 6 small cells in LAMMPS (78 atoms): 177 s on 4 vCPUs (AMD EPYC).", "r²SCAN relaxation, 6 runs (78 to 81 atoms): 38 to 141 s each on 16 vCPUs (AMD EPYC, Intel Xeon).", "r²SCAN single point, 6 runs (78 to 81 atoms): 6 to 16 s each on 16 vCPUs (AMD EPYC, Intel Xeon).", "HSE06 single point, 6 runs (78 to 81 atoms): 12 to 34 s each on 16 vCPUs (AMD EPYC, Intel Xeon)."]}